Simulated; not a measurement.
{"reaction": "Hf(N(CH3)2)4 + BH3 → HfH(N(CH3)2)3 + BH2N(CH3)2", "what": "Exchange of ligands in the gas: N(CH3)2 on Hf changes places with H on the B of BH3.", "about": "One reaction of two uncharged molecules in the gas. The first is a precursor for atomic layer or chemical vapour deposition, a fragment of one or the product of its earlier exchanges, and the other a co-reactant, etchant, by-product or radical that it may meet. Such reactions run where doses overlap, and are only analogues of those on a surface. The reaction was listed by rule, so the same pair may react faster in another way, and its molecules may never have been made. Each is taken as a monomer, though some, such as BH3 and many of Al's, dimerise. Formulas show which atoms are joined, and no multiple bonds.", "method": {"program": "PySCF 2.15.1, in Gaussian basis sets with density fitting. Elements beyond Kr have scalar-relativistic core potentials, and lighter ones no relativity.", "search": "The learned potential OrbMol-v2 searched each molecule's shapes, conformers and spins. It sought the path from random guesses with the bonds half made, and by drawing the free molecules together, and followed each saddle down on both sides. Isomers of one complex are taken to interconvert freely.", "structures": "The lowest few forms of each molecule and the lowest path's saddles were relaxed in ωB97X-D3(BJ), in def2-TZVP with def2-SVP on C and H. So were that path's intermediates, and the reactants' complex and the deepest one where the potential binds them by over 34 kJ/mol, in one whole spin. That functional also gave the harmonic vibrations (by finite differences), the dipoles, the Mayer bond orders and the Hirshfeld charges, whose free atoms are spherical, spin-restricted Hartree–Fock ones.", "energies": "Single points on those structures in def2-TZVPD, with no counterpoise correction. ωB97M-V is the main method, and each molecule has the spin that is lowest in it. Open shells are unrestricted, and so is a singlet saddle, pair's complex or molecule with a partly filled d shell, where ωB97X-D3(BJ) finds that lower. Those states were tested for stability only in that functional, from which the others start. The d⁰ molecules of Cr, Ru and Os were tested too, unless a doubt says otherwise, but are taken as open shells only where all four functionals prefer that by 8 kJ/mol or more, since exact exchange favours it. Other singlet molecules are restricted and untested. r²SCAN has no exact exchange, and usually puts barriers too low. Spin–orbit coupling is left out, but for the levels of free O, OH and halogen atoms, which are from separate first-order PBE0 runs in our DFT code.", "thermal_terms": "Ideal gases at 1 bar, of rigid rotors with unscaled harmonic vibrations, each in one conformer. The entropy of modes under about 100 cm⁻¹ is damped by Grimme's formula. All the methods share these terms.", "rates": "Transition-state theory from the free reactants over each saddle, with Eckart's tunnelling. That is in series with their meeting, as hard spheres 5 Å across, and with the products' parting, by detailed balance with such a meeting (or for a single product, with its falling apart at kT/h). They're forward rates, in the limit of high pressure, with any complex in a steady state. An error of 10 kJ/mol changes one eightfold at 300 °C. The shared entropies' error can be tenfold too, and isn't in the spread."}, "known_errors": ["Against measurements on small molecules, ωB97M-V missed three of our five marks. Its reaction enthalpies are off by 7 kJ/mol on average (8%) in 27 cases with no transition metal, which passed, and by 20 (24%) in 14 with one, which missed. Its 16 rates of abstraction are off threefold on average, which passed. Its 12 other rates are off twentyfold, and their changes between like cases by 106%, which missed. The worst are its only two of transition metals: Ti(NMe2)4 with NH3 is ten million times too slow, for no known reason, and Fe(CO)4 with H2, which changes spin, 20,000 times too fast. Its 20 activation energies are off by 7 kJ/mol (42%), which missed. In that order CCSD(T), which lacks that Ti case, is off by 6%, 16%, elevenfold, eightfold and 21%. Four more cases have no calculated rate. Nearly all the rates are of silanes and germanes, and none is of Mo, W, Ru, Rh or Ir, nor of an exchange between centres, a silylation, an addition to an oxo or a transfer of O.", "In 47 random cases with a rate, most of them small, a separate search from other random starts gave one over ten times higher in 1 (2%), by 300,000 times, and over ten times lower in 2.", "DFT refines only the potential's lowest saddle for a stage, unless that fails. "], "molecules": {"Hf(N(CH3)2)4": {"spin": "singlet", "reacting_bonds": ["Hf–N 2.05 Å, order 1.04"], "charges_e": ["Hf +0.70"], "dipole_D": 0.01, "symmetry_number": 2}, "BH3": {"spin": "singlet", "reacting_bonds": ["B–H 1.20 Å, order 0.98"], "charges_e": ["B +0.18"], "dipole_D": 0.0, "symmetry_number": 6}, "HfH(N(CH3)2)3": {"spin": "singlet", "reacting_bonds": ["Hf–H 1.90 Å, order 0.98"], "charges_e": ["Hf +0.61"], "dipole_D": 2.07, "symmetry_number": 3}, "BH2N(CH3)2": {"spin": "singlet", "reacting_bonds": ["B–N 1.39 Å, order 1.45"], "charges_e": ["B +0.10"], "dipole_D": 2.03, "symmetry_number": 2}}, "reaction_enthalpy_at_298_K_kJ_mol": {"ωB97M-V": -75.9, "PW6B95-D3(BJ)": -78.9, "PBE0-D3(BJ)": -76.6, "r²SCAN-D4": -75.6, "range": "3.3 kJ/mol, 4% of their mean size", "signs": "agree"}, "of_which_zero_point_kJ_mol": 11.7, "reaction_entropy_at_298_K_J_mol_K": 2.9, "ωB97M-V_reaction_free_energy_at_1_bar_kJ_mol": {"100 °C": -78.1, "200 °C": -79.9, "300 °C": -81.9, "400 °C": -84.0}, "paths": [{"whole_spin": "singlet", "tries": 124, "path": "The lowest found. A lower one may exist.", "stages": [{"no_barrier": "On the potential the free reactants can fall together into an intermediate with both the old and the new bonds with no barrier. ωB97X-D3(BJ) single points at 19 places on that approach, from +8 to -234 kJ/mol over those molecules in their lowest spins, show none over 4 kJ/mol, though one between two of them wouldn't show, and that functional and basis tend to bind more than ωB97M-V does."}, {"saddle_between": "an intermediate with both the old and the new bonds and the products' complex, by descents on the potential, whose saddle is like this one", "imaginary_mode_cm-1": "75i", "enthalpy_over_the_free_reactants_at_298_K_kJ_mol": {"ωB97M-V": -108.4, "PW6B95-D3(BJ)": -119.7, "PBE0-D3(BJ)": -125.2, "r²SCAN-D4": -121.6, "range": "16.8 kJ/mol, 14% of their mean size", "signs": "agree"}, "of_which_zero_point_kJ_mol": 21.4, "entropy_at_298_K_J_mol_K": -173.6, "parting": ["Hf–N 3.45 Å, order 0.02", "B–H 1.29 Å, order 0.60"], "forming": ["Hf–H 2.05 Å, order 0.34", "B–N 1.50 Å, order 1.01"], "other_bonds_between_the_two": ["Hf–B 2.56 Å, order 0.37", "Hf–H 2.09 Å, order 0.31"], "charge_on_the_first_reactants_atoms_e": 0.21, "structure_Å": "Hf 0.00 0.00 0.00; C 0.17 1.80 2.65; H -0.52 1.05 3.06; H 1.06 1.84 3.31; H -0.32 2.79 2.69; N 0.54 1.44 1.29; C 1.46 2.38 0.66; H 2.43 2.43 1.20; H 1.03 3.40 0.60; H 1.68 2.07 -0.38; C -1.83 3.18 -0.81; H -1.64 4.27 -0.71; H -2.93 3.04 -0.88; H -1.49 2.72 0.13; N -1.10 2.64 -1.94; C -1.39 3.36 -3.16; H -0.77 2.97 -3.98; H -2.45 3.27 -3.48; H -1.16 4.43 -3.05; C 2.95 -1.27 0.04; H 3.19 -2.26 0.47; H 3.14 -0.51 0.81; H 3.65 -1.10 -0.80; N 1.57 -1.20 -0.39; C 1.23 -2.15 -1.43; H 0.16 -2.03 -1.74; H 1.34 -3.20 -1.10; H 1.83 -2.01 -2.35; C -2.58 -0.56 1.37; H -2.57 0.52 1.14; H -3.46 -0.99 0.85; H -2.75 -0.66 2.46; N -1.34 -1.19 0.96; C -1.30 -2.61 1.25; H -0.34 -3.04 0.94; H -2.11 -3.16 0.73; H -1.42 -2.80 2.34; B -0.97 1.16 -2.06; H -1.29 0.65 -3.12; H -1.65 0.56 -1.16; H 0.25 0.76 -1.89"}], "lowest_complexes_found": [{"what": "an intermediate with both the old and the new bonds", "enthalpy_over_the_free_reactants_at_298_K_kJ_mol": {"ωB97M-V": -213.2, "PW6B95-D3(BJ)": -219.6, "PBE0-D3(BJ)": -219.6, "r²SCAN-D4": -215.6, "range": "6.4 kJ/mol, 3% of their mean size", "signs": "agree"}, "entropy_at_298_K_J_mol_K": -184.9, "parting": ["Hf–N 2.27 Å, order 0.49", "B–H 1.25 Å, order 0.76"], "forming": ["Hf–H 2.27 Å, order 0.17", "B–N 1.56 Å, order 0.82"], "other_bonds_between_the_two": ["Hf–B 2.44 Å, order 0.34", "Hf–H 2.27 Å, order 0.17"], "charge_on_the_first_reactants_atoms_e": 0.22}]}], "rates": {"°C": [100, 200, 300, 400], "log10_rate_constant_cm3_per_molecule_and_s": {"ωB97M-V": [-9.2, -9.2, -9.1, -9.1], "PW6B95-D3(BJ)": [-9.2, -9.2, -9.1, -9.1], "PBE0-D3(BJ)": [-9.2, -9.2, -9.1, -9.1], "r²SCAN-D4": [-9.2, -9.2, -9.1, -9.1], "range": [0.0, 0.0, 0.0, 0.0]}, "ωB97M-V_log10_chance_per_collision": [0.0, 0.0, 0.0, 0.0], "ωB97M-V_limited_at_300_°C_by": "the reactants' meeting, so this is only a ceiling, and the need to line up can make the real rate far lower", "ωB97M-V_tunnelling_factor_at_the_highest_saddle": [1.0, 1.0, 1.0, 1.0]}, "doubts": ["Some of these results are doubtful; see the notes after them."], "notes_on_the_results": {"doubts": ["Its highest saddle lies below the free reactants in electronic energy, where transition-state theory overstates the rate.", "At 100 °C and 1 bar a complex's free energy in ωB97M-V is 67 kJ/mol under both the free reactants' and the products'. So once collisions have cooled it the pair can be held there, and the products may come far more slowly than this rate, which counts only free reactants."]}, "run_times": ["search over shapes, conformers and spins, with the learned potential OrbMol-v2, 2 runs (29 to 37 atoms): 142 to 169 s each on 16 vCPUs (AMD EPYC).", "ωB97X-D3(BJ) relaxations and vibrations, and single points in four functionals, in PySCF, 2 runs (29 to 37 atoms): 1,679 to 4,979 s each on 16 vCPUs (AMD EPYC, Intel Xeon).", "search over shapes, conformers and spins, with the learned potential OrbMol-v2, 2 runs (4 to 12 atoms): 12 to 28 s each on 4 vCPUs (AMD EPYC).", "ωB97X-D3(BJ) relaxations and vibrations, and single points in four functionals, in PySCF, 2 runs (4 to 12 atoms): 14 to 255 s each on 4 vCPUs (AMD EPYC).", "search for a reaction's path, with the learned potential OrbMol-v2 (41 atoms): 2,293 s on 16 vCPUs (AMD EPYC).", "ωB97X-D3(BJ) single points along a path, in PySCF (41 atoms): 757 s on 32 vCPUs (AMD EPYC).", "ωB97X-D3(BJ) saddle search and vibrations, and single points in four functionals, in PySCF (41 atoms): 7,045 s on 32 vCPUs (Intel Xeon).", "ωB97X-D3(BJ) relaxation of a complex, its vibrations, and single points in four functionals, in PySCF (41 atoms): 4,665 s on 32 vCPUs (AMD EPYC)."]}